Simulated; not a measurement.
{"subject": "Diffusion of C as an interstitial along the Σ3 (112)[1-10] symmetric tilt boundary of RhAl (CsCl type)", "series": ["Interstitials diffusing along the Σ3 (112)[1-10] symmetric tilt boundary of RhAl (CsCl type), in which the moving element changes", "Diffusion of C as an interstitial along grain boundaries of RhAl (CsCl type), in which the boundary changes"], "method": "Plane-wave PAW r²SCAN, at a cutoff of 450 eV, with no spin–orbit coupling, zero-point energy, tunnelling or entropy. The periodic cell has 192 sites and one defect, 9.9 Å from its images. Its size is fixed, as are the atoms at its second boundary, 14.8 Å away. The perfect crystal's cell has 128 sites, and meshes that are about as dense. A learned potential proposed the defect's forms and the hops between them, some of several atoms at once, within about 4.5 Å of the boundary. An optimiser of ours then relaxed on r²SCAN's forces the forms that might be lowest, and the forms and saddles of the lowest routes, aiming at 0.03 eV/Å, on 4 k-points and with a Gaussian smearing of 0.25 eV. Those runs had no spin. Hops in which atoms pass from site to site in a ring round the cell, or that take an antisite about half its width from the rest of the defect, were left out. Each relaxed hop was traced from end to end, in steps that move no atom by more than about 1 Å, so a short one may have no points but its ends and its top. No frequencies were calculated. Each energy is a single point on 22 k-points, with a search for lower electronic states, extrapolated from a smearing of 0.15 eV. There the program solves a few k-points and interpolates to the rest, and the search's trials take a coarser mesh. The other methods are such single points on r²SCAN's deciding structures, on 22 k-points, scaled to their own volume of RhAl: PBEsol (390 eV, lengths × 0.9977) and RPBE (390 eV, lengths × 1.0142). Lengths, charges and moments are r²SCAN's. A route is a chain of hops that carries C on without end, at least partly along the named direction, and its migration barrier is its highest point over that defect's lowest form. Each migration barrier counts from the lowest state in its own cell, so where the boundary binds the mover it can have a higher one than the crystal and still carry more.", "known_errors": "In random cases without a gap, a second search, twice as hard and on another potential, changed the easiest direction's value by 0.03 eV on average (2% of the mean value), and by over 0.1 eV in 4 of 32, and the other direction's by 0.02 eV on average (1% of the mean value), and by over 0.1 eV in 3 of 32. In tests, mostly of metals' grain boundaries, a new search in a cell of about twice the area changed the easiest direction's value by 0.15 eV on average (8% of the mean value), and by over 0.1 eV in 7 of 12, and the other direction's by 0.13 eV on average (6% of the mean value), and by over 0.1 eV in 3 of 11. One ordered boundary or interface at 0 K isn't a real one, which is more disordered and has many routes.", "lab_check": "Too few measurements could be compared to pass or fail our migration barriers in conducting compounds. The mean error of r²SCAN was 1.56 eV for 3 loosely measured activation energies of guests in films of TiN (205% of their size, with all of ours too high). Such measurements disagree widely, and a film may have open gaps between its grains.", "clean_boundary": {"method": "r²SCAN", "crystal": "CsCl type", "sigma": 3, "disorientation_deg": 60.0, "energy_J_m2": 0.646, "excess_volume_A": 0.18, "work_of_separation_J_m2": 3.93, "roomiest_hole_radius_A": 1.9, "roomiest_hole_radius_in_the_bulk_A": 1.67, "repeat_in_coincidence_cells": 1, "found_by": "A search of 1,212 trials on interatomic potentials, ranked by the learned PET-MAD, varied the grains' slide, the boundary's number of atoms and its repeat, at the crystal's composition. r²SCAN relaxed the lowest candidates, and this is the lowest of those that ended soundly, or the simplest that ties with it."}, "in_the_perfect_crystal": [{"defect": "C as an interstitial", "searched": {"PET-MAD": {"starts": 23, "forms": 2, "paths": 14}, "r²SCAN": {"forms": 2, "paths": 1}}, "forms": [{"form": "A", "C": {"neighbours_A": {"Al": [1.84, 1.85], "Rh": [2.13, 2.13, 2.13, 2.13]}, "next_atom_beyond_those_A": 3.35, "Voronoi_volume_A3": 8.4, "Bader_charge_e": -1.79}, "over_the_lowest_form_eV": {"r²SCAN": 0.0}}, {"form": "B", "C": {"neighbours_A": {"Rh": [1.88, 1.88], "Al": [2.1, 2.1, 2.1, 2.1]}, "next_atom_beyond_those_A": 3.33, "Voronoi_volume_A3": 8.2, "Bader_charge_e": -2.07}, "over_the_lowest_form_eV": {"r²SCAN": 0.41}}], "main_hops": [{"hop": 1, "between_forms": ["A", "B"], "atoms_that_move_A": [["C", 1.49]], "C_at_the_top": {"neighbours_A": {"Rh": [1.92, 1.92], "Al": [1.94, 1.94]}, "next_atom_beyond_those_A": 2.41, "Voronoi_volume_A3": 8.7, "Bader_charge_e": -1.85}, "top_over_its_two_ends_eV": {"r²SCAN": [0.16]}}], "lowest_route_in_any_direction": {"hops_in_a_repeat": 2, "repeat_A": 2.98, "highest_hop": 1}}], "at_the_boundary": [{"defect": "C as an interstitial", "searched": {"PET-MAD": {"starts": 80, "forms": 14, "paths": 100}, "r²SCAN": {"forms": 4, "paths": 3, "further_tops_looked_at": 5}}, "forms": [{"form": "A", "C": {"height_A": 0.0, "neighbours_A": {"Rh": [1.96, 1.96], "Al": [1.98, 1.98, 2.22, 2.22]}, "next_atom_beyond_those_A": 3.21, "Voronoi_volume_A3": 8.7, "Bader_charge_e": -2.08}, "over_the_lowest_form_eV": {"r²SCAN": 0.0}}, {"form": "B", "C": {"height_A": 0.0, "neighbours_A": {"Al": [1.92, 1.93], "Rh": [1.99, 1.99, 2.31, 2.32]}, "next_atom_beyond_those_A": 3.2, "Voronoi_volume_A3": 8.9, "Bader_charge_e": -1.69}, "over_the_lowest_form_eV": {"r²SCAN": 0.26}}, {"form": "C", "C": {"height_A": 1.2, "neighbours_A": {"Al": [1.87, 1.88], "Rh": [2.1, 2.12, 2.12, 2.18]}, "next_atom_beyond_those_A": 3.32, "Voronoi_volume_A3": 8.5, "Bader_charge_e": -1.77}, "over_the_lowest_form_eV": {"r²SCAN": 1.07}}], "main_hops": [{"hop": 1, "between_forms": ["B", "C"], "atoms_that_move_A": [["C", 2.8]], "C_at_the_top": {"height_A": 0.77, "neighbours_A": {"Al": [1.89, 2.04], "Rh": [1.94, 1.96]}, "next_atom_beyond_those_A": 2.54, "Voronoi_volume_A3": 9.5, "Bader_charge_e": -1.56}, "top_over_its_two_ends_eV": {"r²SCAN": [1.36]}, "top_over_the_lowest_form_eV": {"r²SCAN": 1.63}}, {"hop": 2, "between_forms": ["B", "A"], "atoms_that_move_A": [["C", 2.49]], "C_at_the_top": {"height_A": 0.92, "neighbours_A": {"Al": [1.84, 2.16, 2.4], "Rh": [1.92, 2.1, 2.39]}, "next_atom_beyond_those_A": 2.82, "Voronoi_volume_A3": 9.6, "Bader_charge_e": -1.65}, "top_over_its_two_ends_eV": {"r²SCAN": [1.4, 1.66]}, "top_over_the_lowest_form_eV": {"r²SCAN": 1.66}}, {"hop": 3, "between_forms": ["B", "A"], "atoms_that_move_A": [["C", 2.67]], "C_at_the_top": {"height_A": 0.01, "neighbours_A": {"Al": [1.85], "Rh": [1.88, 1.88, 2.13]}, "next_atom_beyond_those_A": 2.94, "Voronoi_volume_A3": 10.2}, "top_over_its_two_ends_eV": {"r²SCAN": [1.42, 1.69]}, "top_over_the_lowest_form_eV": {"r²SCAN": 1.69}}], "lowest_route_along_[1-10]": {"hops_in_a_repeat": 2, "repeat_A": {"[1-10]": 4.21, "[11-1]": 0.0}, "highest_hop": 1, "migration_barrier_eV": {"r²SCAN": 1.63, "PBEsol": 1.56, "RPBE": 1.47}}, "lowest_route_along_[11-1]": {"hops_in_a_repeat": 2, "repeat_A": {"[1-10]": 0.0, "[11-1]": 5.16}, "highest_hop": 3, "migration_barrier_eV": {"r²SCAN": 1.69, "PBEsol": 1.58, "RPBE": 1.51}}}], "result": {"along [1-10]": {"migration_barrier_eV": {"r²SCAN": 1.63, "PBEsol": 1.56, "RPBE": 1.47}}, "along [11-1]": {"migration_barrier_eV": {"r²SCAN": 1.69, "PBEsol": 1.58, "RPBE": 1.51}}, "segregation_energy_eV_negative_if_bound": {"r²SCAN": -2.05, "PBEsol": -1.91, "RPBE": -1.81}, "easiest_top_over_the_lowest_state_in_the_perfect_crystal_eV": {"r²SCAN": -0.42, "PBEsol": -0.35, "RPBE": -0.35}, "easiest_direction_less_the_perfect_crystal_eV": {"r²SCAN": 1.06, "PBEsol": 1.03, "RPBE": 0.99}, "with_the_segregation_energy_counted": {"about": "That difference plus the segregation energy is the change in the activation energy of the flux that this defect carries, while it's dilute and in equilibrium with the perfect crystal. A strongly bound one soon fills its sites, and then gains less. Another defect may carry more.", "easiest_direction_less_the_perfect_crystal_eV": {"r²SCAN": -0.98, "PBEsol": -0.88, "RPBE": -0.82}, "agreement": "The methods agree on the sign. In r²SCAN, PBEsol and RPBE that flux has a lower activation energy along the boundary. They span 0.16 eV, or 16% of the largest."}, "log10_rates": {"about": "The common logarithm of (kT/h) exp(−E/kT), per second, with that migration barrier as E. The prefactor is assumed, and entropies and correlation are left out, so it may be off by a few powers of ten. It's for a defect that is already there.", "at_100_C": {"easiest direction": {"r²SCAN": -9.1, "PBEsol": -8.2, "RPBE": -7.0, "spread": 2.1}, "perfect crystal": {"r²SCAN": 5.3, "PBEsol": 5.7, "RPBE": 6.5, "spread": 1.2}}, "at_400_C": {"easiest direction": {"r²SCAN": 0.9, "PBEsol": 1.5, "RPBE": 2.1, "spread": 1.2}, "perfect crystal": {"r²SCAN": 9.0, "PBEsol": 9.2, "RPBE": 9.6, "spread": 0.6}}}}, "structures": {"of": "C as an interstitial, at the boundary, relaxed in r²SCAN", "cell_A": [[8.4246, 5.159, 0.0], [-8.4246, 5.159, 0.0], [0.0, 0.0, 29.5467]], "boundary_at_z_A": 14.77, "symbols": "Al Rh Al Rh Rh Al Al Rh Al Rh Rh Al Al Rh Al Rh Rh Al Al Rh Al Rh Rh Al Al Rh Al Rh Al Rh Al Rh Al Rh Rh Al Rh Al Rh Al Rh Al Rh Al Al Rh Al Rh Al Rh Al Rh Al Rh Al Rh Al Rh Rh Al Rh Al Rh Al Rh Al Al Rh Al Rh Al Rh Al Rh Al Rh Rh Al Rh Al Rh Al Rh Al Rh Al Al Rh Al Rh Al Rh Al Rh Al Rh Al Rh Al Rh Rh Al Rh Al Rh Al Rh Al Al Rh Al Rh Al Rh Al Rh Al Rh Rh Al Rh Al Rh Al Rh Al Rh Al Al Rh Al Rh Al Rh Al Rh Al Rh Al Rh Al Rh Rh Al Rh Al Rh Al Rh Al Al Rh Al Rh Al Rh Al Rh Al Rh Rh Al Rh Al Rh Al Rh Al Rh Al Al Rh Al Rh Al Rh Al Rh Al Rh Al Rh Al Rh Rh Al Rh Al Rh Al Rh Al C", "lowest_form_A": [[-2.11, 5.2, 0.0], [-2.11, 7.79, 0.0], [-4.21, 6.93, 1.34], [-4.21, 9.49, 1.37], [-4.21, 9.49, 28.17], [-4.21, 6.93, 28.21], [2.11, 0.04, 0.0], [2.11, 2.63, 0.0], [0.0, 1.77, 1.34], [0.0, 4.33, 1.37], [0.0, 4.33, 28.17], [0.0, 1.77, 28.21], [2.11, 5.2, 0.0], [2.11, 7.79, 0.0], [0.0, 6.93, 1.34], [0.0, 9.49, 1.37], [0.0, 9.49, 28.17], [0.0, 6.93, 28.21], [6.32, 5.2, 0.0], [6.32, 7.79, 0.0], [4.21, 6.93, 1.34], [4.21, 9.49, 1.37], [4.21, 9.49, 28.17], [4.21, 6.93, 28.21], [-2.1, 8.62, 2.48], [-2.11, 6.05, 2.51], [-4.21, 5.18, 3.72], [-4.21, 7.75, 3.77], [-2.1, 6.89, 4.94], [-2.1, 9.47, 4.95], [-4.21, 8.61, 6.17], [-4.21, 6.02, 6.17], [-2.1, 5.16, 7.37], [-2.1, 7.74, 7.37], [-4.2, 9.46, 8.59], [-4.21, 6.87, 8.59], [-2.1, 6.01, 9.8], [-2.1, 8.6, 9.81], [-4.21, 7.73, 10.98], [-4.21, 10.3, 11.03], [-2.1, 9.43, 12.25], [-2.12, 6.87, 12.26], [-4.19, 5.98, 13.38], [-4.2, 8.54, 13.42], [-2.1, 10.25, 14.77], [-2.11, 7.7, 14.77], [-4.2, 8.54, 16.12], [-4.19, 5.98, 16.16], [-2.12, 6.87, 17.29], [-2.1, 9.43, 17.3], [-4.21, 10.3, 18.51], [-4.21, 7.73, 18.57], [-2.1, 8.6, 19.73], [-2.1, 6.01, 19.75], [-4.21, 6.87, 20.96], [-4.21, 9.46, 20.96], [-2.1, 5.16, 22.17], [-2.1, 7.74, 22.17], [-4.21, 6.02, 23.38], [-4.21, 8.61, 23.38], [-2.1, 9.47, 24.6], [-2.1, 6.89, 24.61], [-4.21, 7.75, 25.78], [-4.21, 5.18, 25.82], [-2.11, 6.05, 27.04], [-2.1, 8.62, 27.07], [2.11, 3.46, 2.48], [2.11, 0.9, 2.51], [0.0, 0.02, 3.72], [0.0, 2.59, 3.77], [2.11, 1.73, 4.94], [2.11, 4.31, 4.95], [0.0, 3.45, 6.16], [0.0, 0.86, 6.17], [2.11, 0.0, 7.38], [2.11, 2.58, 7.38], [0.0, 4.3, 8.58], [0.01, 1.72, 8.59], [2.11, 0.85, 9.81], [2.11, 3.44, 9.82], [0.01, 2.57, 10.99], [0.01, 5.14, 11.0], [2.1, 4.27, 12.24], [2.12, 1.7, 12.29], [0.01, 0.81, 13.39], [0.01, 3.29, 13.44], [2.2, 5.08, 14.77], [2.24, 2.45, 14.77], [0.01, 3.29, 16.11], [0.01, 0.81, 16.16], [2.12, 1.7, 17.26], [2.1, 4.27, 17.3], [0.01, 5.15, 18.55], [0.01, 2.57, 18.55], [2.11, 3.44, 19.73], [2.11, 0.85, 19.74], [0.01, 1.72, 20.96], [0.0, 4.3, 20.97], [2.11, 0.0, 22.17], [2.11, 2.58, 22.17], [0.0, 0.86, 23.38], [0.0, 3.45, 23.38], [2.11, 4.31, 24.6], [2.11, 1.73, 24.61], [0.0, 2.59, 25.78], [0.0, 0.02, 25.82], [2.11, 0.9, 27.04], [2.11, 3.46, 27.07], [2.11, 8.62, 2.48], [2.11, 6.05, 2.51], [0.0, 5.18, 3.72], [0.0, 7.75, 3.77], [2.11, 6.89, 4.94], [2.11, 9.47, 4.95], [0.0, 8.61, 6.16], [0.0, 6.02, 6.17], [2.11, 5.16, 7.37], [2.11, 7.74, 7.37], [0.01, 9.46, 8.58], [0.01, 6.88, 8.58], [2.11, 6.01, 9.8], [2.11, 8.6, 9.81], [0.01, 7.75, 10.97], [0.01, 10.31, 11.03], [2.12, 9.43, 12.25], [2.13, 6.87, 12.26], [0.01, 6.05, 13.3], [0.01, 8.56, 13.42], [2.12, 10.25, 14.77], [2.13, 7.69, 14.77], [0.01, 8.56, 16.13], [0.01, 6.05, 16.25], [2.13, 6.87, 17.29], [2.12, 9.43, 17.3], [0.01, 10.31, 18.52], [0.01, 7.75, 18.57], [2.11, 8.6, 19.73], [2.11, 6.01, 19.75], [0.0, 6.88, 20.96], [0.01, 9.46, 20.96], [2.11, 5.16, 22.17], [2.11, 7.74, 22.17], [0.0, 6.02, 23.38], [0.0, 8.61, 23.38], [2.11, 9.47, 24.6], [2.11, 6.89, 24.61], [0.0, 7.75, 25.78], [0.0, 5.18, 25.82], [2.11, 6.06, 27.04], [2.11, 8.62, 27.07], [6.32, 8.62, 2.48], [6.32, 6.06, 2.51], [4.22, 5.18, 3.72], [4.21, 7.75, 3.77], [6.32, 6.89, 4.94], [6.32, 9.47, 4.95], [4.22, 8.61, 6.17], [4.22, 6.02, 6.17], [6.32, 5.16, 7.38], [6.32, 7.74, 7.38], [4.22, 9.46, 8.59], [4.22, 6.87, 8.59], [6.33, 6.01, 9.81], [6.33, 8.6, 9.82], [4.22, 7.73, 10.98], [4.22, 10.3, 11.03], [6.34, 9.43, 12.24], [6.32, 6.86, 12.29], [4.21, 5.98, 13.38], [4.22, 8.54, 13.42], [6.24, 10.24, 14.77], [6.2, 7.61, 14.77], [4.22, 8.55, 16.12], [4.21, 5.98, 16.16], [6.32, 6.86, 17.26], [6.34, 9.43, 17.3], [4.22, 10.3, 18.51], [4.22, 7.73, 18.57], [6.33, 8.6, 19.73], [6.32, 6.01, 19.74], [4.22, 6.87, 20.96], [4.22, 9.46, 20.96], [6.32, 5.16, 22.17], [6.32, 7.74, 22.17], [4.22, 6.02, 23.38], [4.22, 8.61, 23.38], [6.32, 9.47, 24.6], [6.32, 6.89, 24.61], [4.21, 7.75, 25.78], [4.22, 5.18, 25.82], [6.32, 6.05, 27.04], [6.32, 8.62, 27.07], [0.01, 4.76, 14.77]], "top_of_the_easiest_route_A": [[-2.11, 5.2, 0.0], [-2.11, 7.79, 0.0], [-4.21, 6.93, 1.34], [-4.21, 9.49, 1.37], [-4.21, 9.49, 28.17], [-4.21, 6.93, 28.21], [2.11, 0.04, 0.0], [2.11, 2.63, 0.0], [0.0, 1.77, 1.34], [0.0, 4.33, 1.37], [0.0, 4.33, 28.17], [0.0, 1.77, 28.21], [2.11, 5.2, 0.0], [2.11, 7.79, 0.0], [0.0, 6.93, 1.34], [0.0, 9.49, 1.37], [0.0, 9.49, 28.17], [0.0, 6.93, 28.21], [6.32, 5.2, 0.0], [6.32, 7.79, 0.0], [4.21, 6.93, 1.34], [4.21, 9.49, 1.37], [4.21, 9.49, 28.17], [4.21, 6.93, 28.21], [-2.11, 8.62, 2.48], [-2.11, 6.05, 2.5], [-4.22, 5.18, 3.72], [-4.23, 7.75, 3.77], [-2.12, 6.88, 4.93], [-2.13, 9.47, 4.94], [-4.24, 8.61, 6.16], [-4.24, 6.02, 6.16], [-2.14, 5.16, 7.38], [-2.14, 7.74, 7.37], [-4.25, 9.46, 8.58], [-4.24, 6.87, 8.58], [-2.15, 6.0, 9.81], [-2.15, 8.58, 9.81], [-4.26, 7.72, 10.98], [-4.26, 10.3, 11.03], [-2.19, 9.38, 12.21], [-2.16, 6.84, 12.31], [-4.3, 6.01, 13.4], [-4.21, 8.57, 13.44], [-2.1, 10.28, 14.76], [-2.05, 7.69, 14.8], [-4.1, 8.57, 16.17], [-4.13, 5.99, 16.22], [-2.03, 6.87, 17.29], [-2.02, 9.45, 17.29], [-4.15, 10.32, 18.52], [-4.14, 7.74, 18.59], [-2.05, 8.61, 19.74], [-2.05, 6.02, 19.75], [-4.16, 6.88, 20.97], [-4.16, 9.47, 20.97], [-2.07, 5.16, 22.18], [-2.07, 7.75, 22.18], [-4.18, 6.02, 23.39], [-4.18, 8.61, 23.38], [-2.08, 9.47, 24.6], [-2.08, 6.89, 24.61], [-4.2, 7.75, 25.78], [-4.2, 5.18, 25.83], [-2.1, 6.06, 27.04], [-2.1, 8.62, 27.07], [2.1, 3.46, 2.48], [2.1, 0.9, 2.5], [-0.01, 0.02, 3.72], [-0.01, 2.59, 3.77], [2.09, 1.73, 4.93], [2.09, 4.31, 4.94], [-0.02, 3.45, 6.16], [-0.03, 0.86, 6.16], [2.08, -0.0, 7.36], [2.08, 2.58, 7.37], [-0.04, 4.3, 8.58], [-0.04, 1.72, 8.58], [2.06, 0.84, 9.78], [2.06, 3.45, 9.81], [-0.05, 2.57, 10.98], [-0.03, 5.13, 11.04], [2.07, 4.27, 12.26], [2.06, 1.76, 12.14], [-0.18, 0.7, 13.25], [-0.01, 3.35, 13.43], [2.12, 5.14, 14.78], [2.24, 2.68, 14.95], [0.04, 3.45, 16.14], [0.11, 0.89, 16.08], [2.18, 1.71, 17.32], [2.18, 4.3, 17.34], [0.06, 5.16, 18.52], [0.07, 2.57, 18.56], [2.16, 3.44, 19.74], [2.16, 0.86, 19.76], [0.05, 1.72, 20.96], [0.04, 4.3, 20.97], [2.14, 0.0, 22.18], [2.15, 2.59, 22.18], [0.03, 0.86, 23.38], [0.03, 3.45, 23.38], [2.13, 4.31, 24.6], [2.13, 1.73, 24.61], [0.02, 2.59, 25.78], [0.02, 0.02, 25.83], [2.11, 0.9, 27.04], [2.11, 3.46, 27.07], [2.1, 8.62, 2.48], [2.1, 6.05, 2.5], [-0.01, 5.18, 3.72], [-0.01, 7.75, 3.76], [2.09, 6.89, 4.93], [2.09, 9.47, 4.94], [-0.02, 8.6, 6.15], [-0.02, 6.02, 6.16], [2.08, 5.16, 7.37], [2.08, 7.74, 7.37], [-0.04, 9.45, 8.56], [-0.03, 6.87, 8.58], [2.07, 6.02, 9.8], [2.06, 8.59, 9.82], [-0.04, 7.7, 10.98], [-0.06, 10.26, 10.95], [2.04, 9.42, 12.25], [2.07, 6.86, 12.28], [-0.02, 5.96, 13.4], [-0.04, 8.47, 13.42], [2.38, 10.03, 15.0], [2.13, 7.64, 14.79], [0.05, 8.57, 16.11], [0.04, 6.0, 16.17], [2.16, 6.85, 17.28], [2.17, 9.41, 17.36], [0.06, 10.33, 18.49], [0.06, 7.74, 18.57], [2.16, 8.59, 19.76], [2.16, 6.02, 19.76], [0.05, 6.88, 20.97], [0.05, 9.47, 20.96], [2.14, 5.16, 22.18], [2.15, 7.74, 22.18], [0.03, 6.02, 23.38], [0.03, 8.61, 23.38], [2.13, 9.47, 24.6], [2.13, 6.89, 24.62], [0.02, 7.75, 25.78], [0.02, 5.18, 25.83], [2.11, 6.06, 27.04], [2.11, 8.62, 27.07], [6.31, 8.62, 2.48], [6.31, 6.05, 2.5], [4.2, 5.18, 3.72], [4.2, 7.75, 3.77], [6.3, 6.89, 4.93], [6.3, 9.47, 4.95], [4.19, 8.61, 6.16], [4.19, 6.02, 6.16], [6.28, 5.16, 7.37], [6.29, 7.74, 7.37], [4.18, 9.46, 8.59], [4.18, 6.88, 8.58], [6.27, 6.01, 9.79], [6.27, 8.6, 9.81], [4.17, 7.74, 10.98], [4.16, 10.3, 11.05], [6.28, 9.43, 12.26], [6.24, 6.87, 12.25], [4.18, 5.99, 13.38], [4.2, 8.54, 13.43], [6.31, 10.29, 14.78], [6.35, 7.72, 14.77], [4.31, 8.52, 16.16], [4.27, 5.99, 16.16], [6.4, 6.86, 17.24], [6.39, 9.42, 17.32], [4.28, 10.3, 18.54], [4.27, 7.72, 18.58], [6.38, 8.59, 19.74], [6.38, 6.02, 19.74], [4.26, 6.88, 20.97], [4.26, 9.46, 20.97], [6.36, 5.17, 22.17], [6.36, 7.74, 22.18], [4.24, 6.02, 23.38], [4.24, 8.61, 23.39], [6.34, 9.47, 24.6], [6.34, 6.89, 24.61], [4.23, 7.75, 25.78], [4.23, 5.18, 25.83], [6.33, 6.06, 27.04], [6.32, 8.62, 27.07], [1.56, 1.1, 14.01]]}, "run_times": ["search for forms and paths on the learned potential PET-MAD (193 atoms): 1,892 s on 16 vCPUs (AMD EPYC).", "r²SCAN relaxations of forms, paths and saddles in the DFT code, 12 runs (129 to 193 atoms): 266 to 4,737 s each on 8 vCPUs (AMD EPYC, Intel Xeon).", "search for forms and paths on the learned potential PET-MAD, 8 runs (129 to 193 atoms): 2 to 732 s each on 8 vCPUs (AMD EPYC, Intel Xeon).", "r²SCAN single point, with a search for lower electronic states, in the DFT code, 9 runs (129 to 193 atoms): 30 to 57 s each on one H100.", "PBEsol stresses of the perfect crystal, for its lattice, in the DFT code (2 atoms): 10 s on 16 vCPUs (AMD EPYC).", "PBEsol single point, with a search for lower electronic states, in the DFT code, 8 runs (128 to 193 atoms): 22 to 30 s each on one H100.", "RPBE stresses of the perfect crystal, for its lattice, in the DFT code (2 atoms): 8 s on 16 vCPUs (AMD EPYC).", "RPBE single point, with a search for lower electronic states, in the DFT code, 8 runs (128 to 193 atoms): 19 to 43 s each on one H100.", "r²SCAN single point, with a search for lower electronic states, in the DFT code, 2 runs (128 to 192 atoms): 207 to 923 s each on 16 vCPUs (AMD EPYC)."]}